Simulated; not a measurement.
{"property": "local vibrational modes of a defect", "host": "silicon", "formula": "Si", "defect": "Ge on a site of Si paired with an interstitial C", "symbol": "Ge_Si–C_i", "charge": "+1", "space_group_of_the_host": "Fd-3m", "series": ["Local modes of an interstitial C paired with another defect, in silicon", "Local modes of Ge_Si–C_i in silicon, by charge", "Local modes of Ge_Si–C_i(+1) across hosts"], "method": "Every value is calculated by DFT, and not measured, in the plane-wave PAW program VASP 6.6.1, and is in the meta-GGA r²SCAN unless it's under another method's name. The cell has 216 sites, on the lattice of r²SCAN in our DFT code, with one mean-value k-point, a cutoff of 500 eV and the PAW files C_GW_new, Ge_d and Si. Its charge has a uniform background, and its forces no correction for that. Each run began with a rough one in PBEsol, from neutral atoms, whose mismatch in charge can set off a BRMIX warning there. The form and spin that it starts from were the lowest at this charge in HSE06, in a search of many sites, shapes and spins in our DFT code, on an earlier build, in which this charge is stable for some Fermi levels. That leaves out states whose carrier spreads into the host's bands. Such a search misses a lower form in about 4% of cases. r²SCAN relaxed that start, and moved the light atom (C#1) by ±0.02 Å along three axes. The other force constants began as the perfect supercell's in r²SCAN, with guessed springs for new bonds. Those that a local mode needs were then calculated, by further moves along it, until at least 95% of it lay along calculated moves. That analysis is by our own code. To compare methods, r²SCAN, the screened hybrid HSE06 and the GGAs PBEsol and RPBE were each set to relax the defect in a cell of 64 sites with one k-point, and to move it there along the highest of those modes, up to three (only the highest of a degenerate set), allowing for a small change in their shape. All keep that one lattice. Each method's own would change its values. There is no dispersion term, spin–orbit coupling, temperature or zero-point expansion of the lattice.", "lab_check": "For modes of heavier atoms, r²SCAN passed a check against 45 measured lines in semiconductors, with none in an oxide. It found no mode for one. Its harmonic values of the rest were 2.0% off on average and 9% at worst, and its changes between defects in one host were 8% off, with the right sign in 269 of the 270 that were over 3%. HSE06 was about 2% off, and PBEsol and RPBE 3 to 4% too low. Over both H and heavier atoms, 45 isotope shifts were 4.6% off. Most of the measured lines were read in abstracts, reviews and tables, and no mode in a gap of the host's bands was among them.", "known_error": "In four defects in silicon, a 2×2×2 k-mesh changed the local modes in this cell by at most 1.3%. But it changed the two of H beside Pt by 6% and 25%, and H beside Ag didn't converge on it, so a defect with a deep level and a soft bond can be much further off. Harder PAW files at 950 eV changed 115 defects' modes by 0.5% on average and 7% at most. Moving every atom changed three defects' by at most 0.2%. A mode near a band's edge can count as local in one cell and not in another, and one can be missed if it's weakly localised, above all in a gap, or if it lies mostly on a displaced neighbour. Under 1,000 cm⁻¹ HSE06's values, which come from its forces, are now and then rough. ", "definitions": "A local mode here lies outside the perfect crystal's phonon bands (over 1% above their top, or in a gap and 2.5% clear of them), and has at least 30% of its kinetic energy on the light atoms and their neighbours. The defect's other atoms may have modes of their own, which are given apart, and only where they were calculated and lie over 2% above the bands. The point group is that of the atoms within about 3 Å of the defect, to 0.05 Å. Modes that it makes degenerate are given as one, at their mean, since the cell's shape and its k-points can split them, and can lower the point group too. Wavenumbers are harmonic unless they're called anharmonic, and are for each element's commonest isotope. Whether a mode shows in infrared absorption or Raman scattering isn't calculated. A light atom's force constants and own wavenumbers are with every other atom held, along its three principal axes, and aren't lines of a spectrum. Its quartiles are those of the wavenumbers among which its kinetic energy along that axis is shared once all atoms move. Inside the host's bands these are rough, since they rest mostly on the perfect crystal's force constants, and are no sharp lines. A small v is a vacancy.", "structure_in_r²SCAN": {"shape": "One C lies between the sites, with 3 Si at 1.77 to 1.85 Å. One Ge lies on a 4-fold site of Si, with 4 Si at 2.41 to 2.50 Å. Those two atoms are 3.81 Å apart.", "point_group": "Cs", "atoms_Å": {"C#1": "0.000 0.000 0.000", "Si#2": "0.036 -0.042 1.766", "Si#3": "1.240 -1.243 -0.566", "Si#4": "-1.252 1.246 -0.539", "Ge#5": "2.592 -2.596 1.041"}, "largest_force_left_eV/Å": 0.003}, "electrons_in_r²SCAN": {"net_spin_μB": 1, "moments_in_the_atoms'_spheres_μB": {"C#1": 0.33}, "least_gap_within_one_spin_at_the_k_point_eV": 0.51, "energies_of_other_net_spins_above_it_unrelaxed_with_64_sites_and_one_k_point_eV": {"3 μB": 0.9}}, "top_of_the_host's_phonon_bands_in_r²SCAN": "519 cm⁻¹, from the force constants of a perfect cell of 216 sites.", "local_modes": [{"r²SCAN_wavenumber_cm⁻¹": 879, "degeneracy": 1, "lies": "69% above the host's phonon bands", "shares_of_its_kinetic_energy": {"C#1": 0.76, "Si#2": 0.19, "Si#4": 0.04}, "moves_for_a_longest_of_1": {"C#1": "-0.38 0.38 -0.85", "Si#2": "0.01 -0.01 0.33", "Si#3": "0.05 -0.05 -0.01", "Si#4": "0.10 -0.10 0.05"}, "changes_of_bonds_with_those_moves": {"C#1–Si#2": 1.19, "C#1–Si#3": 0.32, "C#1–Si#4": -0.91}, "direction_of_C#1's_move": "23° from a ⟨111⟩ direction", "isotopes_in_r²SCAN": [{"change": "¹³C in place of ¹²C at C#1", "wavenumber_cm⁻¹": 853, "shift_cm⁻¹": -25.9}, {"change": "³⁰Si in place of ²⁸Si at Si#2", "wavenumber_cm⁻¹": 874, "shift_cm⁻¹": -4.9}], "by_method_with_64_sites_and_one_k_point_cm⁻¹": {"r²SCAN": 881, "HSE06": 888, "PBEsol": 839, "RPBE": 883}, "methods'_range_as_%_of_their_mean": 5.6}, {"r²SCAN_wavenumber_cm⁻¹": 861, "degeneracy": 1, "lies": "66% above the host's phonon bands", "shares_of_its_kinetic_energy": {"C#1": 0.79, "Si#3": 0.09, "Si#2": 0.07, "Si#4": 0.06}, "moves_for_a_longest_of_1": {"C#1": "-0.62 0.61 0.49", "Si#2": "0.00 0.00 -0.19", "Si#3": "0.15 -0.15 -0.07", "Si#4": "0.12 -0.12 0.04"}, "changes_of_bonds_with_those_moves": {"C#1–Si#2": -0.65, "C#1–Si#3": 1.2, "C#1–Si#4": -0.86}, "direction_of_C#1's_move": "6° from a ⟨111⟩ direction", "isotopes_in_r²SCAN": [{"change": "¹³C in place of ¹²C at C#1", "wavenumber_cm⁻¹": 834, "shift_cm⁻¹": -26.7}], "by_method_with_64_sites_and_one_k_point_cm⁻¹": {"r²SCAN": 868, "HSE06": 872, "PBEsol": 893, "RPBE": 845}, "methods'_range_as_%_of_their_mean": 5.5}], "light_atoms_in_r²SCAN": [{"atom": "C#1", "neighbours_Å": {"Si#2": 1.767, "Si#3": 1.845, "Si#4": 1.847}, "principal_axes": [{"axis": "-0.68 0.68 -0.28", "force_constant_eV/Å²": 27.4, "own_wavenumber_cm⁻¹": 788, "quartiles_cm⁻¹": [860, 860, 880]}, {"axis": "0.20 -0.19 -0.96", "force_constant_eV/Å²": 25.4, "own_wavenumber_cm⁻¹": 759, "quartiles_cm⁻¹": [460, 860, 880]}, {"axis": "0.71 0.71 0.00", "force_constant_eV/Å²": 3.82, "own_wavenumber_cm⁻¹": 294, "quartiles_cm⁻¹": [280, 280, 310]}]}], "bonds_by_method_with_64_sites_and_one_k_point_Å": {"C#1–Si#2": {"r²SCAN": 1.768, "HSE06": 1.765, "PBEsol": 1.779, "RPBE": 1.779}}, "host_crystal": {"primitive_cell_Å": ["0.0000 2.7221 -2.7221", "-2.7221 -2.7221 0.0000", "0.0000 2.7221 2.7221"], "supercell_matrices": {"216 sites": [[-3, -6, -3], [-3, 0, 3], [-3, 0, -3]], "64 sites": [[-2, -4, -2], [-2, 0, 2], [-2, 0, -2]]}}, "run_times": ["r²SCAN relaxation, force constants and local modes, in VASP, in the main cell (217 atoms): 5,413 s on 32 vCPUs (AMD EPYC).", "r²SCAN relaxation and displacements, in VASP, in the small cell (65 atoms): 671 s on 16 vCPUs (AMD EPYC).", "HSE06 relaxation and displacements, in VASP, in the small cell (65 atoms): 868 s on 32 vCPUs (AMD EPYC).", "PBEsol relaxation and displacements, in VASP, in the small cell (65 atoms): 203 s on 16 vCPUs (AMD EPYC).", "RPBE relaxation and displacements, in VASP, in the small cell (65 atoms): 200 s on 16 vCPUs (AMD EPYC).", "r²SCAN single point at another spin, in VASP, in the small cell (65 atoms): 60 s on 16 vCPUs (Intel Xeon)."]}